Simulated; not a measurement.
{"material": "P-4m2 InGaSb₂(100) [zincblende (110)] on Pnma LaYO₃(001)", "family": "junctions of semiconductors and insulators", "design": {"substrate": "LaYO3", "film": "InGaSb2", "fit": 1}, "method": "One abrupt interface between two stoichiometric slabs in vacuum, at 0 K, with the film strained to the substrate. Indices are on the axes of each space group's standard setting. Each crystal was relaxed beforehand in r²SCAN+rVV10 in VASP. The learned potential PET-MAD ranked its faces and endings, and with D3 chose the arrangement, and but for magnetic metals and some other magnets set the film's thinning and inner displacements and each slab's far face, which DFT holds as they are. r²SCAN+rVV10 in our DFT code (PAW, 480 eV, dipole correction) relaxed up to 6 Å on each side of the interface, and the same atoms of each slab alone, for up to three pairs of endings. The values are those of the pair with the highest work of separation less the cost of its two cuts, which is the potential's less what the bare slabs gain in DFT. Band edges are those of the unstrained bulk crystals in HSE06, plus any spin–orbit shift from r²SCAN in VASP, lined up by the atoms' potentials in each slab's middle, and followed to the interface along any field there.", "check_against_measurements": {"summary": "The valence offsets were compared with published measurements on 103 pairs, whatever face was measured, and the conduction offsets on 40, many of them derived from measured gaps. They were 0.91 and 0.93 eV off (root mean square). Half of the valence offsets were within 0.38 eV, but 19 missed by over 1 eV, and the worst by 3.9 eV. Sorted afterwards, those with a face that is said to be made neutral by a partly filled plane, or with a warning of a field, did no better than predicting no change, and those with a gap of over 6 eV were about 1.2 eV off. The work and the dipole are unchecked. About a fifth of the library was added after this comparison: most of its magnets, ordered alloys and semimetals, every crystal of over 24 atoms, and those with Pr, Nd or a noble gas.", "properties": {"valence offset": {"bar": "missed, with a mean error in a change of 0.92 eV, against a bar of 0.35 and 1.76 for predicting no change", "least_change_taken_as_resolved": "0.95 eV"}, "conduction offset": {"bar": "missed, with a mean error in a change of 0.70 eV, against a bar of 0.35 and 1.42 for predicting no change", "least_change_taken_as_resolved": "0.95 eV"}}}, "warnings": ["Under this face, InGaSb₂'s ordered cell has planes with unlike shares of In and Ga, where a random alloy's are alike. So its bare levels and the values belong to this ordering and ending, and needn't be the alloy's.", "InGaSb₂ is a small ordered cell, which stands for a crystal whose mixed atoms are usually disordered. Its gap and band edges may differ from a random one's by a few tenths of an eV.", "Nothing tests how far the two crystals would react in time, or whether this interface could be grown. Other faces, endings or oxygen contents can give very different values."], "caution": "Some of these results are doubtful; see the notes after them.", "substrate": {"formula": "LaYO3", "space_group": "Pnma", "lattice_lengths_A": [6.075, 8.487, 5.868], "face": "(001)", "cells_in_the_ending": 1, "outer_planes_before_relaxing": "O₂, O at 0.4 Å, La₂Y₂ at 1.1 Å, O at 1.9 Å", "on_the_relaxed_bare_face": "each element's outermost atom lies at a depth of 0.0 Å for O, 0.6 Å for La and 0.8 Å for Y", "hse06_gap_eV": 6.36, "r2scan_rvv10_gap_without_spin_orbit_coupling_eV": 4.99, "spin_orbit_coupling_included": true, "bare_ionisation_energy_eV": 5.89, "bare_electron_affinity_eV": -0.47}, "film": {"formula": "InGaSb2", "space_group": "P-4m2", "lattice_lengths_A": [4.445, 4.445, 6.388], "face": "(100)", "cells_in_the_ending": 1, "outer_planes_before_relaxing": "GaSb, InSb at 2.2 Å", "on_the_relaxed_bare_face": "each element's outermost atom lies at a depth of 0.0 Å for Sb, 1.0 Å for Ga and 2.5 Å for In", "note": "The lattice lengths are the unstrained crystal's, and the bare levels the strained film's.", "hse06_gap_eV": 0.11, "r2scan_rvv10_gap_without_spin_orbit_coupling_eV": 0.06, "spin_orbit_coupling_included": true, "bare_ionisation_energy_eV": 4.45, "bare_electron_affinity_eV": 4.34}, "fit": "2 cells of InGaSb₂(100) on 1 of LaYO₃(001), with [001] along [100], in 51.6 Å² and 110 atoms; the film is strained by −4.5% and −4.9% in the plane and +3.8% along its normal", "values": {"valence_offset_eV": 3.05, "conduction_offset_eV": -3.19, "work_of_separation_J_per_m2": 1.29, "shortest_distance_across_A": 1.92, "interface_dipole_eV": 1.62, "alignment": "straddling (type I), with the lower conduction edge in InGaSb₂ and the higher valence edge in InGaSb₂"}, "standard_errors": {"valence_offset_eV": 0.13, "conduction_offset_eV": 0.13, "interface_dipole_eV": 0.21, "shortest_distance_across_A": 0.12}, "definitions": {"valence_offset_eV": "The film's valence edge less the substrate's.", "conduction_offset_eV": "The film's conduction edge less the substrate's.", "work_of_separation_J_per_m2": "The energy to part the interface into two relaxed slabs, with the film still strained.", "shortest_distance_across_A": "The shortest distance between an atom of the substrate and one of the film.", "interface_dipole_eV": "How far joining raises the film's levels against the substrate's, from where a common vacuum level puts them.", "standard_errors": "Rough allowances for tied endings, a field in a slab, charge in r²SCAN's bands or a semimetal's gap on the k-mesh. They aren't statistical, and leave out the method's own error."}, "search": ["the learned potential PET-MAD, with D3's dispersion, relaxed 32 placings of 2 pairs of endings, and has a work of separation of 1.32 J/m² for this one", "LaYO₃ ends, before relaxing and in one cell of its face, in O₂, O at 0.4 Å, La₂Y₂ at 1.1 Å, O at 1.9 Å", "InGaSb₂ ends, before relaxing and in one cell of its face, in GaSb, InSb at 2.2 Å", "InGaSb₂'s indices are on its ordered cell's axes, and its (100) is the (110) face of its parent zincblende"], "other_endings": ["in the same DFT with InGaSb₂ ending in InSb, GaSb at 2.2 Å, which ranks 0.01 J/m² behind: valence offset +2.80 eV, conduction offset −3.44 eV, dipole +1.20 eV and work of separation 1.29 J/m², with a bare ionisation energy of 4.28 eV for InGaSb₂ and In–O nearest across (its joined cell's furthest atom, of O, moved 1.08 Å)", "another pair of endings ties with the first, in this ranking or in the potential's alone, so its values could have come first"], "bonding": "shortest distance across 1.92 Å (Ga–O, the film's atom first); contacts within 1.17 times their covalent radii and 0.7 Å of both atoms' shortest: Ga–O 3.9 per nm² at 1.92 Å, Sb–La 3.9 per nm² at 3.42–3.49 Å, Sb–Y 7.8 per nm² at 3.48–3.60 Å", "structure": {"cell_A": [[6.075, 0.0, 0.0], [0.0, 8.487, 0.0], [0.0, 0.0, 56.0]], "symbols": "O O O La Y Y La O O O O O O La Y Y La O O O O O O La Y Y La O O O O O O La Y Y La O O O O O O La Y Y La O O O O O O La Y Y La O O O O O O La Y Y La O O O In Sb Ga Sb In Sb Ga Sb In Sb Ga Sb In Sb Ga Sb In Sb Ga Sb In Sb Ga Sb In Sb Ga Sb In Sb Ga Sb In Sb Ga Sb In Sb Ga Sb", "substrate_atoms": 70, "positions_from_the_learned_potential_A": [[2.26, 4.06, 6.94], [2.26, 0.18, 6.94], [0.55, 6.37, 7.35], [3.26, 2.12, 7.65], [0.22, 8.47, 7.8], [0.23, 4.27, 7.8], [2.94, 6.37, 7.47], [5.65, 2.12, 7.94], [4.31, 4.89, 8.84], [4.3, 7.84, 8.83], [1.01, 4.53, 9.76], [1.01, 8.21, 9.76], [2.72, 2.12, 9.89], [5.75, 6.36, 10.52], [3.07, 8.47, 10.62], [3.07, 4.26, 10.62], [0.36, 2.12, 10.8], [3.39, 6.37, 11.4], [4.9, 3.66, 11.78], [4.9, 0.59, 11.78], [1.86, 3.66, 12.46], [1.86, 0.59, 12.46], [0.36, 6.37, 12.82], [3.34, 2.12, 13.49], [0.0, 0.0, 13.58], [0.0, 4.24, 13.58], [2.74, 6.37, 13.68], [5.71, 2.12, 14.35], [4.22, 4.83, 14.71], [4.22, 7.9, 14.71], [1.18, 4.83, 15.39], [1.18, 7.9, 15.39], [2.67, 2.12, 15.75], [5.77, 6.37, 16.42], [3.04, 0.0, 16.52], [3.04, 4.24, 16.52], [0.3, 2.12, 16.61], [3.4, 6.37, 17.28], [4.9, 3.66, 17.64], [4.9, 0.59, 17.64], [1.86, 3.66, 18.32], [1.86, 0.59, 18.32], [0.36, 6.37, 18.69], [3.34, 2.12, 19.36], [0.0, 0.0, 19.45], [0.0, 4.24, 19.45], [2.74, 6.37, 19.54], [5.71, 2.12, 20.21], [4.22, 4.83, 20.58], [4.22, 7.9, 20.58], [1.3, 4.84, 21.19], [1.3, 7.88, 21.19], [2.7, 2.12, 21.75], [5.79, 6.36, 22.23], [3.07, 8.48, 22.42], [3.07, 4.24, 22.42], [0.25, 2.12, 22.46], [3.37, 6.37, 23.22], [5.22, 4.11, 23.15], [5.23, 0.14, 23.15], [2.03, 3.77, 24.46], [2.02, 0.48, 24.45], [0.45, 6.37, 24.62], [3.18, 2.12, 25.73], [6.04, 0.01, 25.15], [6.04, 4.24, 25.15], [2.84, 6.36, 25.39], [5.32, 2.12, 24.97], [4.11, 4.5, 26.42], [4.11, 8.24, 26.42], [2.36, 2.12, 48.3], [3.91, 4.24, 49.06], [4.87, 4.24, 46.56], [0.31, 2.12, 46.47], [1.89, 2.12, 44.19], [3.62, 4.24, 44.18], [4.94, 4.24, 41.88], [0.36, 2.12, 41.88], [1.89, 2.12, 39.57], [3.62, 4.24, 39.57], [4.94, 4.24, 37.26], [0.36, 2.12, 37.27], [1.89, 2.12, 34.96], [3.62, 4.24, 34.96], [4.94, 4.22, 32.66], [0.39, 2.12, 32.64], [1.81, 2.13, 30.24], [3.59, 4.23, 30.38], [4.97, 4.38, 28.13], [0.4, 2.12, 27.85], [2.36, 6.36, 48.3], [3.91, 8.48, 49.06], [4.87, 8.48, 46.56], [0.31, 6.36, 46.47], [1.89, 6.36, 44.19], [3.62, 8.49, 44.18], [4.94, 8.49, 41.88], [0.36, 6.36, 41.88], [1.89, 6.36, 39.57], [3.62, 8.49, 39.57], [4.94, 8.49, 37.26], [0.36, 6.36, 37.27], [1.89, 6.36, 34.96], [3.62, 8.49, 34.96], [4.94, 0.03, 32.66], [0.32, 6.37, 32.68], [1.88, 6.37, 30.42], [3.59, 0.02, 30.38], [4.97, 8.36, 28.13], [0.63, 6.37, 27.97]], "relaxed_positions_A": [[2.26, 4.06, 6.94], [2.26, 0.18, 6.94], [0.55, 6.37, 7.35], [3.26, 2.12, 7.65], [0.22, 8.47, 7.8], [0.23, 4.27, 7.8], [2.94, 6.37, 7.47], [5.65, 2.12, 7.94], [4.31, 4.89, 8.84], [4.3, 7.84, 8.83], [1.01, 4.53, 9.76], [1.01, 8.21, 9.76], [2.72, 2.12, 9.89], [5.75, 6.36, 10.52], [3.07, 8.47, 10.62], [3.07, 4.26, 10.62], [0.36, 2.12, 10.8], [3.39, 6.37, 11.4], [4.9, 3.66, 11.78], [4.9, 0.59, 11.78], [1.86, 3.66, 12.46], [1.86, 0.59, 12.46], [0.36, 6.37, 12.82], [3.34, 2.12, 13.49], [0.0, 0.0, 13.58], [0.0, 4.24, 13.58], [2.74, 6.37, 13.68], [5.71, 2.12, 14.35], [4.22, 4.83, 14.71], [4.22, 7.9, 14.71], [1.18, 4.83, 15.39], [1.18, 7.9, 15.39], [2.67, 2.12, 15.75], [5.77, 6.37, 16.42], [3.04, 0.0, 16.52], [3.04, 4.24, 16.52], [0.3, 2.12, 16.61], [3.4, 6.37, 17.28], [4.9, 3.66, 17.64], [4.9, 0.59, 17.64], [1.86, 3.66, 18.32], [1.86, 0.59, 18.32], [0.36, 6.37, 18.69], [3.34, 2.12, 19.36], [0.0, 0.0, 19.45], [0.0, 4.24, 19.45], [2.74, 6.37, 19.54], [5.71, 2.12, 20.21], [4.22, 4.83, 20.58], [4.22, 7.9, 20.58], [1.3, 4.83, 21.19], [1.3, 7.9, 21.19], [2.72, 2.12, 21.74], [5.8, 6.37, 22.23], [3.07, 8.49, 22.41], [3.07, 4.24, 22.41], [0.26, 2.12, 22.47], [3.36, 6.37, 23.22], [5.22, 4.1, 23.16], [5.22, 0.14, 23.16], [2.01, 3.76, 24.43], [2.01, 0.49, 24.43], [0.42, 6.37, 24.6], [3.16, 2.12, 25.72], [6.02, 0.01, 25.15], [6.02, 4.24, 25.15], [2.83, 6.36, 25.39], [5.32, 2.12, 24.97], [4.09, 4.49, 26.44], [4.09, 8.24, 26.43], [2.36, 2.12, 48.32], [3.91, 4.24, 49.08], [4.87, 4.24, 46.58], [0.32, 2.12, 46.49], [1.89, 2.12, 44.21], [3.62, 4.25, 44.21], [4.95, 4.24, 41.9], [0.36, 2.12, 41.9], [1.89, 2.12, 39.6], [3.62, 4.25, 39.59], [4.95, 4.24, 37.29], [0.36, 2.12, 37.29], [1.89, 2.12, 34.98], [3.62, 4.25, 34.98], [4.94, 4.22, 32.67], [0.39, 2.12, 32.66], [1.81, 2.12, 30.26], [3.6, 4.22, 30.38], [4.98, 4.36, 28.13], [0.42, 2.12, 27.87], [2.36, 6.36, 48.32], [3.91, 8.48, 49.08], [4.87, 8.49, 46.58], [0.32, 6.36, 46.49], [1.89, 6.37, 44.21], [3.62, 8.49, 44.21], [4.95, 8.49, 41.9], [0.36, 6.37, 41.9], [1.89, 6.37, 39.6], [3.62, 8.49, 39.59], [4.95, 8.49, 37.29], [0.36, 6.37, 37.29], [1.89, 6.37, 34.98], [3.62, 8.49, 34.98], [4.94, 0.03, 32.67], [0.33, 6.37, 32.69], [1.89, 6.37, 30.41], [3.6, 0.03, 30.38], [4.97, 8.37, 28.13], [0.61, 6.37, 27.98]], "largest_force_eV_per_A": 0.036}, "notes_on_the_results": {"warnings": ["r²SCAN inverts InGaSb₂'s bands, at least with spin–orbit coupling, so its shifts are those of its p and s levels at Γ, which were told apart once beforehand. Its edges are less sure for that."]}, "run_times": ["structure search with the learned potential PET-MAD and D3 (110 atoms): 256 s on 16 vCPUs (AMD EPYC).", "r²SCAN+rVV10 potentials and edges of a bulk crystal in our DFT code, 2 runs (4 to 20 atoms): 4 to 8 s each on 16 vCPUs (AMD EPYC).", "HSE06 band edges of a bulk crystal in our DFT code (20 atoms): 29 s on 60 vCPUs (AMD EPYC).", "HSE06 band edges of a bulk crystal in our DFT code (4 atoms): 6 s on 16 vCPUs (AMD EPYC).", "r²SCAN+rVV10 relaxation of a slab in our DFT code, 5 runs (40 to 110 atoms): 54 to 429 s each on 16 vCPUs (AMD EPYC).", "r²SCAN+rVV10 single point of a slab in our DFT code, 5 runs (40 to 110 atoms): 34 to 284 s each on 16 vCPUs (AMD EPYC, Intel Xeon)."]}